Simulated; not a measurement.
{"material": "P6₃/mmc Zr(0001) on P6₃mc CdSe(0001)A", "family": "metals on semiconductors and insulators", "design": {"substrate": "CdSe", "film": "Zr", "fit": 1}, "method": "One abrupt interface between two stoichiometric slabs in vacuum, at 0 K, with the film strained to the substrate. Indices are on the axes of each space group's standard setting. Each crystal was relaxed beforehand in r²SCAN+rVV10 in VASP. The learned potential PET-MAD ranked its faces and endings, and with D3 chose the arrangement, and but for magnetic metals and some other magnets set the film's thinning and inner displacements and each slab's far face, which DFT holds as they are. r²SCAN+rVV10 in our DFT code (PAW, 480 eV, dipole correction) relaxed up to 6 Å on each side of the interface, and the same atoms of each slab alone, for up to three pairs of endings. The values are those of the pair with the highest work of separation less the cost of its two cuts, which is the potential's less what the bare slabs gain in DFT. Band edges are those of the unstrained bulk crystals in HSE06, plus any spin–orbit shift from r²SCAN in VASP, lined up by the atoms' potentials in each slab's middle, and followed to the interface along any field there.", "check_against_measurements": {"summary": "The barriers were compared with published measurements on 249 pairs, whatever face was measured and with a pair's two barriers related by its measured gap, and were 0.45 eV off for electrons and 0.53 for holes (root mean square), with the largest misses on wide gaps. Their differences between two substrates under one metal beat predicting none, though for electrons only narrowly without the gaps of over 5 eV, but those between two metals on one substrate didn't: they were 0.44 eV off against 0.38, though 70% of those measured at 0.2 eV or more had the right sign. The works were compared with those of 62 pairs, mostly from liquid drops on ceramics or glass and then raised by 28% (the median by which the solid metals' calculated surface energies exceed their liquids' measured surface tensions), and were 0.76 J/m² too high on average, most of all on nitrides, SiC and diamond, and their differences were worse than predicting none (1.04 against 0.54 J/m²). The dipole is unchecked. Where two metals' barriers were calculated to differ by 0.65 eV or more, the measured difference was typically a third of that, so a ranking of metals is the calculation's, and may not hold in real contacts. The 25 electron barriers that were calculated at 0.6 eV or less, with 1.5 eV or more for holes, were 0.5 eV too low on average. About a fifth of the library was added after this comparison: most of its magnets, ordered alloys and semimetals, every crystal of over 24 atoms, and those with Pr, Nd or a noble gas. Eleven electron barriers with those metals, seven of them Cr's, were then 0.77 eV off, or 0.43 without Cr on BN, which was 2.2 eV too low. Three more were stopped unfinished.", "properties": {"electron barrier": {"bar": "missed, with an error in a change of substrate of 0.63 eV, against a bar of 0.40 and 1.31 for predicting no change", "least_change_taken_as_resolved": "0.65 eV"}, "hole barrier": {"bar": "missed, with an error in a change of substrate of 0.80 eV, against a bar of 0.40 and 1.71 for predicting no change", "least_change_taken_as_resolved": "0.8 eV"}}, "failed": {"a barrier's change between two metals on one substrate": "an error of 0.44 eV, against a bar of 0.40 and 0.38 for predicting no change", "work of separation": "an error in a change of 1.04 J/m², against a bar of 0.45 and 0.54 for predicting no change"}}, "known_limit": "Against measurements of liquid metals on crystals with a gap, this method's works of separation did worse than predicting no change. They are those of ideal, clean faces, and can be many times the measured ones, above all on diamond, SiC and nitrides.", "warnings": ["Nothing tests how far the two crystals would react in time, or whether this interface could be grown. Other faces, endings or oxygen contents can give very different values."], "caution": "Some of these results are doubtful; see the notes after them.", "substrate": {"formula": "CdSe", "space_group": "P6_3mc", "lattice_lengths_A": [4.328, 4.328, 7.049], "face": "(0001)A", "cells_in_the_ending": 4, "outer_planes_before_relaxing": "Cd₃, Se₄ at 0.9 Å", "on_the_relaxed_bare_face": "each element's outermost atom lies at a depth of 0.0 Å for Se and 0.0 Å for Cd", "hse06_gap_eV": 1.46, "r2scan_rvv10_gap_without_spin_orbit_coupling_eV": 1.08, "spin_orbit_coupling_included": true, "bare_ionisation_energy_eV": 5.75, "bare_electron_affinity_eV": 4.29}, "film": {"formula": "Zr", "space_group": "P6_3/mmc", "lattice_lengths_A": [3.236, 3.236, 5.14], "face": "(0001)", "cells_in_the_ending": 1, "outer_planes_before_relaxing": "Zr, Zr at 2.6 Å", "note": "The lattice lengths are the unstrained crystal's, and the bare levels the strained film's.", "bare_work_function_eV": 4.37}, "fit": "7 cells of Zr(0001) on 4 of CdSe(0001)A, with [1-540] along [11-20], in 64.9 Å² and 91 atoms; the film is strained by +1.1% and +1.1% in the plane and −0.6% along its normal", "values": {"electron_barrier_eV": -0.33, "hole_barrier_eV": 1.79, "work_of_separation_J_per_m2": 2.57, "shortest_distance_across_A": 2.66, "interface_dipole_eV": 0.41}, "standard_errors": {"electron_barrier_eV": 0.33, "hole_barrier_eV": 0.33, "interface_dipole_eV": 0.33}, "definitions": {"electron_barrier_eV": "The substrate's conduction edge less the Fermi level.", "hole_barrier_eV": "The Fermi level less the substrate's valence edge.", "work_of_separation_J_per_m2": "The energy to part the interface into two relaxed slabs, with the film still strained.", "shortest_distance_across_A": "The shortest distance between an atom of the substrate and one of the film.", "interface_dipole_eV": "How far joining raises the film's levels against the substrate's, from where a common vacuum level puts them.", "standard_errors": "Rough allowances for tied endings, a field in a slab, charge in r²SCAN's bands or a semimetal's gap on the k-mesh. They aren't statistical, and leave out the method's own error."}, "search": ["the learned potential PET-MAD, with D3's dispersion, relaxed 32 placings of 2 pairs of endings, and has a work of separation of 2.62 J/m² for this one", "CdSe(0001)A is made neutral by a partly filled outer plane, and ends, before relaxing and in 4 cells of its face, in Cd₃, Se₄ at 0.9 Å", "Zr ends, before relaxing and in one cell of its face, in Zr, Zr at 2.6 Å"], "other_endings": ["in the same DFT with CdSe ending in Se, Cd₄ at 2.7 Å, which ranks 0.98 J/m² behind: electron barrier 0.10 eV, hole barrier 1.36 eV, dipole −0.47 eV and work of separation 1.88 J/m², with a bare ionisation energy of 6.20 eV for CdSe and Zr–Se nearest across (its joined cell's furthest atom, of Se, moved 2.32 Å; less sure, for charge in r²SCAN's own bands, a rearranged joined cell and a rearranged bare slab)"], "bonding": "shortest distance across 2.66 Å (Zr–Se, the film's atom first); contacts within 1.17 times their covalent radii and 0.7 Å of both atoms' shortest: Zr–Se 18.5 per nm² at 2.66–2.82 Å, Zr–Cd 13.9 per nm² at 3.03–3.13 Å", "structure": {"cell_A": [[8.657, 0.0, 0.0], [-4.328, 7.497, 0.0], [0.0, 0.0, 48.0]], "symbols": "Cd Se Se Se Se Cd Cd Cd Cd Se Se Se Se Cd Cd Cd Cd Se Se Se Se Cd Cd Cd Cd Se Se Se Se Cd Cd Cd Cd Se Se Se Se Cd Cd Cd Cd Se Se Se Se Cd Cd Cd Cd Se Se Se Se Cd Cd Cd Zr Zr Zr Zr Zr Zr Zr Zr Zr Zr Zr Zr Zr Zr Zr Zr Zr Zr Zr Zr Zr Zr Zr Zr Zr Zr Zr Zr Zr Zr Zr Zr Zr Zr Zr", "substrate_atoms": 56, "positions_from_the_learned_potential_A": [[6.49, 3.73, 6.84], [6.5, 1.34, 7.87], [4.42, 4.94, 7.87], [2.17, 1.25, 7.63], [-0.09, 4.95, 7.85], [2.17, 6.24, 8.53], [4.15, 2.38, 8.84], [-2.16, 6.46, 8.84], [0.19, 2.4, 8.84], [2.16, 6.25, 11.25], [4.32, 2.49, 11.46], [-2.16, 6.26, 11.46], [0.01, 2.49, 11.46], [6.49, 1.25, 12.26], [4.33, 5.0, 12.26], [2.16, 1.25, 12.26], [0.0, 5.0, 12.26], [6.49, 1.25, 14.92], [4.33, 5.0, 14.92], [2.16, 1.25, 14.92], [0.0, 5.0, 14.92], [2.16, 6.25, 15.79], [4.33, 2.5, 15.79], [-2.16, 6.25, 15.79], [0.0, 2.5, 15.79], [2.16, 6.25, 18.44], [4.33, 2.5, 18.44], [-2.16, 6.25, 18.44], [0.0, 2.5, 18.44], [6.49, 1.25, 19.31], [4.33, 5.0, 19.31], [2.16, 1.25, 19.31], [0.0, 5.0, 19.31], [6.49, 1.25, 21.96], [4.33, 5.0, 21.96], [2.16, 1.25, 21.96], [0.0, 5.0, 21.96], [2.16, 6.25, 22.84], [4.33, 2.5, 22.84], [-2.16, 6.25, 22.84], [0.0, 2.5, 22.84], [2.3, 6.25, 25.48], [4.29, 2.32, 25.43], [-2.21, 6.18, 25.5], [-0.05, 2.53, 25.91], [6.35, 1.13, 26.57], [4.33, 4.78, 26.43], [2.19, 1.14, 26.45], [0.08, 5.21, 26.32], [5.56, 1.96, 29.11], [3.68, 7.13, 29.22], [2.38, 0.82, 29.16], [0.46, 5.92, 29.06], [2.99, 4.18, 28.75], [-2.75, 4.97, 28.73], [-0.04, 2.82, 28.67], [0.53, 1.11, 41.16], [-3.18, 6.82, 38.75], [0.53, 1.11, 36.15], [-3.14, 6.83, 33.62], [0.53, 1.11, 31.11], [6.71, 3.25, 41.16], [7.34, 1.47, 38.75], [6.72, 3.25, 36.15], [7.31, 1.44, 33.56], [6.76, 3.28, 31.12], [6.09, 0.04, 41.16], [2.39, 5.75, 38.75], [6.1, 0.04, 36.15], [2.36, 5.78, 33.58], [6.04, 0.02, 30.93], [4.24, 5.39, 41.16], [4.86, 3.61, 38.75], [4.24, 5.4, 36.15], [4.86, 3.58, 33.62], [4.26, 5.42, 31.24], [3.62, 2.18, 41.16], [4.24, 0.4, 38.75], [3.63, 2.18, 36.15], [4.24, 0.4, 33.54], [3.65, 2.23, 31.03], [-1.33, 6.46, 41.16], [-0.7, 4.68, 38.75], [-1.32, 6.47, 36.15], [-0.7, 4.69, 33.59], [-1.34, 6.45, 31.01], [1.15, 4.32, 41.16], [1.77, 2.54, 38.75], [1.15, 4.32, 36.15], [1.78, 2.54, 33.6], [1.15, 4.27, 31.11]], "relaxed_positions_A": [[6.49, 3.73, 6.84], [6.5, 1.34, 7.87], [4.42, 4.94, 7.87], [2.17, 1.25, 7.63], [-0.09, 4.95, 7.85], [2.17, 6.24, 8.53], [4.15, 2.38, 8.84], [-2.16, 6.46, 8.84], [0.19, 2.4, 8.84], [2.16, 6.25, 11.25], [4.32, 2.49, 11.46], [-2.16, 6.26, 11.46], [0.01, 2.49, 11.46], [6.49, 1.25, 12.26], [4.33, 5.0, 12.26], [2.16, 1.25, 12.26], [0.0, 5.0, 12.26], [6.49, 1.25, 14.92], [4.33, 5.0, 14.92], [2.16, 1.25, 14.92], [0.0, 5.0, 14.92], [2.16, 6.25, 15.79], [4.33, 2.5, 15.79], [-2.16, 6.25, 15.79], [0.0, 2.5, 15.79], [2.16, 6.25, 18.44], [4.33, 2.5, 18.44], [-2.16, 6.25, 18.44], [0.0, 2.5, 18.44], [6.49, 1.25, 19.31], [4.33, 5.0, 19.31], [2.16, 1.25, 19.31], [0.0, 5.0, 19.31], [6.49, 1.25, 21.96], [4.33, 5.0, 21.96], [2.16, 1.25, 21.96], [0.0, 5.0, 21.96], [2.16, 6.25, 22.84], [4.33, 2.5, 22.84], [-2.16, 6.25, 22.84], [0.0, 2.5, 22.84], [2.3, 6.31, 25.47], [4.26, 2.31, 25.41], [-2.17, 6.17, 25.47], [-0.05, 2.55, 25.8], [6.36, 1.2, 26.58], [4.34, 4.82, 26.4], [2.15, 1.12, 26.43], [0.12, 5.22, 26.38], [5.56, 1.93, 29.14], [3.67, 7.12, 29.26], [2.36, 0.82, 29.13], [0.45, 5.91, 29.08], [3.02, 4.08, 28.71], [-2.75, 5.01, 28.7], [-0.06, 2.79, 28.68], [0.53, 1.11, 41.18], [-3.17, 6.83, 38.76], [0.54, 1.12, 36.17], [-3.12, 6.83, 33.64], [0.53, 1.13, 31.14], [6.72, 3.26, 41.18], [7.34, 1.48, 38.76], [6.72, 3.26, 36.17], [7.33, 1.44, 33.59], [6.73, 3.28, 31.15], [6.1, 0.04, 41.18], [2.39, 5.76, 38.76], [6.1, 0.05, 36.17], [2.38, 5.79, 33.62], [6.05, 0.01, 31.02], [4.24, 5.4, 41.18], [4.87, 3.62, 38.76], [4.25, 5.4, 36.17], [4.85, 3.57, 33.64], [4.25, 5.39, 31.25], [3.62, 2.19, 41.18], [4.25, 0.4, 38.76], [3.63, 2.19, 36.17], [4.25, 0.4, 33.55], [3.62, 2.24, 31.07], [-1.32, 6.47, 41.18], [-0.7, 4.69, 38.76], [-1.32, 6.47, 36.17], [-0.7, 4.7, 33.6], [-1.37, 6.45, 31.06], [1.15, 4.33, 41.18], [1.77, 2.55, 38.76], [1.16, 4.33, 36.17], [1.79, 2.54, 33.62], [1.14, 4.27, 31.15]], "largest_force_eV_per_A": 0.025}, "notes_on_the_results": {"warnings": ["Alone, the slab of CdSe carries a field, by which its bare levels were moved 0.18 eV.", "CdSe's bare levels, and so the dipole, are those of its partly filled plane, and may be far from a real surface's. So may the line-up, where the crystals hardly bond.", "The Fermi level has reached r²SCAN's own conduction band, whose carriers hold it back, so the barriers are less sure. The edges are read just behind the relaxed atoms.", "A negative barrier's size isn't reliable, since the edges were corrected after the charge had settled, and the k-mesh misses the band's extremum. It means that there is little or no barrier, and that the other is about the gap.", "The joined cell has rearranged, moving an atom of Cd in CdSe by 2.4 Å, and another search could end elsewhere."]}, "run_times": ["structure search with the learned potential PET-MAD and D3 (91 atoms): 199 s on 16 vCPUs (AMD EPYC).", "r²SCAN+rVV10 potentials and edges of a bulk crystal in our DFT code (4 atoms): 6 s on 16 vCPUs (AMD EPYC).", "HSE06 band edges of a bulk crystal in our DFT code (4 atoms): 26 s on 16 vCPUs (Intel Xeon).", "r²SCAN+rVV10 relaxation of a slab in our DFT code, 4 runs (56 to 91 atoms): 51 to 1,004 s each on 16 vCPUs (AMD EPYC, Intel Xeon).", "r²SCAN+rVV10 single point of a slab in our DFT code, 4 runs (56 to 91 atoms): 127 to 524 s each on 16 vCPUs (Intel Xeon).", "r²SCAN+rVV10 relaxation of a slab in our DFT code (35 atoms): 80 s on 16 vCPUs (Intel Xeon).", "r²SCAN+rVV10 single point of a slab in our DFT code (35 atoms): 77 s on 16 vCPUs (AMD EPYC)."]}